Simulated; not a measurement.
{"property": "energy of slip along a plane", "host": "TaC", "host_structure": "rock-salt", "slip": "slip by 1/2[1 -1 0] on (1 1 0)", "condition": "−2% of biaxial strain", "series": ["The slip by 1/2[1 -1 0] on (1 1 0) in rock-salt TaC, by biaxial strain"], "definition": "It's the generalised stacking-fault energy: the excess over the perfect crystal, for each unit of area, as the crystal above a plane slips on that below. Its highest value is the unstable fault energy, and isn't a dislocation's Peierls barrier. On the straight path the atoms and the cell relax only along the normal. Its second half mirrors its first. No atom relaxes along the vector, and the plane keeps its smallest cell, so a lower route may exist. The strain lies in the fault's plane, and the crystal is free along the normal.", "method": "r²SCAN, with plane waves and PAW, in a leaning periodic cell of 28 atoms with no vacuum, and one slip plane in its 22 Å. The learned potential PET-MAD mapped 121 shifts, up to 1.1 Å to either side of the straight path, in the unstrained neutral crystal. It found no route over 4% lower, and r²SCAN's top fell by under 2% when it was shaken and freed sideways. The plane waves faded out smoothly about a cutoff of 390 eV, with Gaussian smearing of 0.2 eV, and energies are taken to zero width. It was relaxed on 11×8×1 (generalised) k-points, and its energy is on 18×13×2 (generalised). The DFT code's search for lower electronic states ran on each final structure, and included magnetic ones. PBEsol, RPBE and LDA repeated the highest points as single points on r²SCAN's structures, at 390, 390 and 390 eV. The structures were scaled by 0.995 for PBEsol, 1.008 for RPBE and 0.989 for LDA, which brings the pure host to that functional's own volume. There is no spin–orbit coupling, and no vibration or temperature. Neighbours are listed out to 2.72 Å, or to 1.22 times the nearest one's distance if that is more.", "known_errors": "The energy of slip hasn't been checked against measurements. Cells half as long again moved six curves' tops by 0.3% on average. A search on a wider grid, with about four times the points, found no lower unbroken path for any of 20 curves drawn at random. The effect of strain or of carriers hasn't been checked against measurements.", "geometry_r2SCAN": {"vector_in_the_printed_cells_ang": [3.092, 0.0, 0.0], "its_length_ang": 3.092, "gap_between_the_atomic_planes_ang": 1.597}, "straight_path": {"highest_energy_mJ_per_m2": {"r2SCAN": 1640, "PBEsol": 1814, "RPBE": 1505, "LDA": 1869}, "agreement": "The methods agree on the sign. They span 364, or 21% of their mean size.", "its_share_of_the_vector": 0.5, "steepest_slope_r2SCAN_GPa": 27.4, "curve_r2SCAN": {"share_of_the_vector": [0.083, 0.167, 0.25, 0.333, 0.417, 0.5], "energy_mJ_per_m2": [420, 1076, 1466, 1608, 1635, 1640], "restoring_stress_GPa": [27.42, 21.78, 9.47, 2.41, 0.15, 0.0], "expansion_along_the_normal_ang": [0.05, 0.17, 0.28, 0.36, 0.41, 0.44], "shortest_distance_across_the_plane_ang": ["Ta–C 2.12", "Ta–C 2.11", "Ta–C 2.13", "C–Ta 2.14", "C–Ta 2.14", "Ta–C 2.15"]}, "at_the_highest_point_r2SCAN": {"on_the_coarser_mesh_mJ_per_m2": 1769, "nearest_inequivalent_atoms": [{"element": "C", "height_ang": -1.07, "neighbours_ang": "1 Ta at 2.145, 2 Ta at 2.186, 2 Ta at 2.194", "bader_charge_e": -1.85}, {"element": "C", "height_ang": 1.05, "neighbours_ang": "1 Ta at 2.145, 2 Ta at 2.186, 2 Ta at 2.194", "bader_charge_e": -1.85}, {"element": "Ta", "height_ang": 1.07, "neighbours_ang": "1 C at 2.145, 2 C at 2.154, 2 C at 2.186", "bader_charge_e": 1.85}, {"element": "C", "height_ang": 2.57, "neighbours_ang": "2 Ta at 2.154, 2 Ta at 2.187, 2 Ta at 2.234", "bader_charge_e": -2.0}, {"element": "Ta", "height_ang": 2.6, "neighbours_ang": "2 C at 2.187, 2 C at 2.194, 2 C at 2.226", "bader_charge_e": 2.01}, {"element": "Ta", "height_ang": 4.19, "neighbours_ang": "2 C at 2.186, 2 C at 2.227, 2 C at 2.234", "bader_charge_e": 1.98}], "cell_ang": [[3.092, 0.0, 0.0], [0.0, 4.373, 0.0], [-1.546, 0.0, 22.801]], "atoms_ang": ["Ta 0.000 0.000 0.808", "C 0.000 2.186 0.802", "Ta 1.546 2.186 2.405", "C 1.546 0.000 2.401", "Ta 0.000 0.000 3.986", "C 0.000 2.186 3.999", "Ta 1.546 2.186 5.597", "C 1.546 0.000 5.604", "Ta 0.000 0.000 7.207", "C 0.000 2.186 7.187", "Ta 1.546 2.186 8.788", "C 1.546 0.000 8.820", "Ta 0.000 0.000 10.320", "C 0.000 2.186 10.345", "Ta 0.000 2.186 12.490", "C 0.000 0.000 12.465", "Ta 1.546 0.000 14.022", "C 1.546 2.186 13.991", "Ta 0.000 2.186 15.603", "C 0.000 0.000 15.623", "Ta 1.546 0.000 17.213", "C 1.546 2.186 17.207", "Ta 0.000 2.186 18.825", "C 0.000 0.000 18.812", "Ta 1.546 0.000 20.405", "C 1.546 2.186 20.409", "Ta 0.000 2.186 22.002", "C 0.000 0.000 22.008"]}}, "perfect_crystal_r2SCAN": {"space_group": "Fm-3m (225)", "unstrained_cell_to_which_the_indices_refer": {"a_ang": 4.462, "b_ang": 4.462, "c_ang": 4.462, "alpha": 90.0, "beta": 90.0, "gamma": 90.0}, "bulk_modulus_at_fixed_shape_and_sites_GPa": 336, "stress_xx_yy_zz_GPa_tension_positive": [-12.6, -18.1, 0.2], "atoms": [{"element": "Ta", "neighbours_ang": "2 C at 2.186, 4 C at 2.223", "bader_charge_e": 2.0}, {"element": "C", "neighbours_ang": "2 Ta at 2.186, 4 Ta at 2.223", "bader_charge_e": -2.0}]}, "run_times": ["r²SCAN relaxation of the perfect crystal, in the DFT code (2 atoms): 20 s on 8 vCPUs (AMD EPYC).", "a search of paths of slip on the learned potential PET-MAD (16 atoms): 33 s on 16 vCPUs (Intel Xeon).", "r²SCAN single points of the perfect crystal, in the DFT code (28 atoms): 398 s on 8 vCPUs (Intel Xeon).", "r²SCAN relaxations and single points along a slip, in the DFT code, 7 runs (28 atoms): 197 to 610 s each on 16 vCPUs (AMD EPYC, AMD EPYC 9755, Intel Xeon).", "PBEsol search for the perfect crystal's volume, in the DFT code (2 atoms): 11 s on 8 vCPUs (AMD EPYC 9755).", "PBEsol single points on r²SCAN's structures, in the DFT code (28 atoms): 354 s on 16 vCPUs (Intel Xeon Platinum 8488C).", "RPBE search for the perfect crystal's volume, in the DFT code (2 atoms): 12 s on 8 vCPUs (AMD EPYC 9755).", "RPBE single points on r²SCAN's structures, in the DFT code (28 atoms): 377 s on 16 vCPUs (Intel Xeon).", "LDA search for the perfect crystal's volume, in the DFT code (2 atoms): 14 s on 8 vCPUs (AMD EPYC 9755).", "LDA single points on r²SCAN's structures, in the DFT code (28 atoms): 358 s on 16 vCPUs (Intel Xeon)."]}